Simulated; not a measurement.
{"series": "Adsorption of ClF3 on layered materials", "what_changes": "the material", "about": "These values are gathered from the members' own records, and the series may have further members that aren't given here. A pair of members is compared in the methods that have both. The methods disagree on it if two put it in opposite orders, each by more than any stated margin, and it's otherwise too close to tell if one is within that margin. Signs are counted likewise. A percentage is null where the mean size is within the margin. Agreement between methods doesn't show that they're right.", "quantities": [{"quantity": "adsorption energy, in eV", "methods_and_checks": ["Plane-wave PAW DFT, with one adsorbate in a periodic slab's cell. A learned potential proposed the poses, r²SCAN+rVV10 relaxed the best, and the other functionals took its lowest structure, which they relaxed again on metals and left as it was elsewhere, so another form may be lower in them. Each value is for the lowest structure found in which the adsorbate stays whole, counted from the clean slab and the free adsorbate, and is negative for binding. A member that reacted in every start, or in effect in its lowest structure, is missing. Reactions weren't searched for and no barrier was calculated, so a member with no remark on a lower product may be only metastable too. Members can also differ in their cell, as each one's coverage shows, and unlike surfaces in their slab's thickness and in how fully they're ended."], "members": [{"member": "a free sheet of graphene", "note": "0.8 per nm²; no bond to the surface; its class is unchecked against measurements", "r²SCAN+rVV10": -0.39, "rev-vdW-DF2": -0.4, "RPBE-D3": -0.35}, {"member": "a free monolayer of h-BN", "note": "0.7 per nm²; no bond to the surface; its class is unchecked against measurements", "r²SCAN+rVV10": -0.41, "rev-vdW-DF2": -0.41, "RPBE-D3": -0.34, "HSE06-D3": -0.23, "ωB97M-V": -0.24}, {"member": "a free monolayer of MoS₂", "note": "0.7 per nm²; no bond to the surface; its class is unchecked against measurements", "r²SCAN+rVV10": -0.38, "rev-vdW-DF2": -0.39, "RPBE-D3": -0.33, "HSE06-D3": -0.32, "ωB97M-V": -0.21}, {"member": "a free monolayer of WS₂", "note": "0.7 per nm²; no bond to the surface; its class is unchecked against measurements", "r²SCAN+rVV10": -0.37, "rev-vdW-DF2": -0.39, "RPBE-D3": -0.34, "HSE06-D3": -0.33, "ωB97M-V": -0.21}, {"member": "a free monolayer of WSe₂", "note": "0.7 per nm²; Cl partly bonded to the surface's Se at 2.83 Å; its class is unchecked against measurements", "r²SCAN+rVV10": -0.44, "rev-vdW-DF2": -0.48, "RPBE-D3": -0.44, "HSE06-D3": -0.36, "ωB97M-V": -0.17}], "agreement": {"margin": 0.05, "all methods": {"on_each_member's_sign": {"agree": 5, "disagree": 0}, "on_each_pair's_order": {"agree": 0, "disagree": 1, "too_close_to_tell": 9}}, "rev-vdW-DF2 against r²SCAN+rVV10": {"on_each_member's_sign": {"agree": 5, "disagree": 0}, "on_each_pair's_order": {"agree": 2, "disagree": 0, "too_close_to_tell": 8}, "mean_difference": -0.016, "mean_absolute_difference_as_percent_of_the_mean_size": 4.0, "mean_absolute_difference_in_changes_between_members_as_percent_of_their_mean_size": null}, "RPBE-D3 against r²SCAN+rVV10": {"on_each_member's_sign": {"agree": 5, "disagree": 0}, "on_each_pair's_order": {"agree": 2, "disagree": 0, "too_close_to_tell": 8}, "mean_difference": 0.038, "mean_absolute_difference_as_percent_of_the_mean_size": 9.5, "mean_absolute_difference_in_changes_between_members_as_percent_of_their_mean_size": null}, "HSE06-D3 against r²SCAN+rVV10": {"on_each_member's_sign": {"agree": 4, "disagree": 0}, "on_each_pair's_order": {"agree": 0, "disagree": 0, "too_close_to_tell": 6}, "mean_difference": 0.09, "mean_absolute_difference_as_percent_of_the_mean_size": 22.5, "mean_absolute_difference_in_changes_between_members_as_percent_of_their_mean_size": null}, "ωB97M-V against r²SCAN+rVV10": {"on_each_member's_sign": {"agree": 4, "disagree": 0}, "on_each_pair's_order": {"agree": 0, "disagree": 0, "too_close_to_tell": 6}, "mean_difference": 0.193, "mean_absolute_difference_as_percent_of_the_mean_size": 48.1, "mean_absolute_difference_in_changes_between_members_as_percent_of_their_mean_size": null}}}]}